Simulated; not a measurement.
{"property": "how strain changes a point defect's energies", "host": "4H-SiC", "formula": "SiC", "defect": "C on a site of Si paired with Si on a site of C", "symbol": "C_Si–Si_C", "method": "Plane-wave PAW DFT, in a supercell of 400 sites with one k-point at Γ, Gaussian smearing of 0.01 eV and no symmetry, at 0 K and without vibrations, dispersion or spin–orbit coupling. Each charge starts from its own lowest site, structure and spin, which a search of many sites, rebonded shapes and random moves had found in r²SCAN and HSE06, without strain and with an older build. HSE06 relaxed the atoms to 0.005 eV/Å without strain, and to 0.01 at each strain of the series. DD-r²SCAN and r²SCAN each moved the atoms again, without strain. Each method has its own lattice and elastic constants, and its cutoff's middle is 390 eV in HSE06, 450 eV in DD-r²SCAN and 450 eV in r²SCAN. DD-r²SCAN is a dielectric-dependent global hybrid on r²SCAN, whose 15.1% of exact exchange is the inverse of r²SCAN's optical permittivity. G₀W₀ gives only the slope of the host's gap, on r²SCAN's orbitals and lattice and among 6×6×2 k-points. Each relaxed cell was searched for lower electronic states, with an open shell's net spin held. A strained one starts from the unstrained structure and magnetic order, so another form may come lower under strain. Dipoles come from the stress less the perfect supercell's, averaged over the defect's own symmetry. Charged formation energies have Kumagai and Oba's correction, with r²SCAN's static permittivity and its slope in the strain. Their dipoles take the band edge's own slope, in place of the program's estimated offset.", "known_error": "Against measurements, and as a share of their mean size, HSE06 missed the volumes of 12 dopants in Si, Ge, GaAs and diamond by 20% on average, the pressure shifts of 16 levels in Si, Ge, GaAs and InP by 19%, and the traceless dipoles of 6 defects in Si and diamond by 26%, with every clear sign right. Most of those levels' shifts are largely the band's own. No other host was checked, and so no oxide or nitride.", "definitions": "Strain and stress are positive in tension. The conventional cell's a lies along x and its b in the plane of x and y, and tensors are listed as xx, yy, zz, yz, xz and xy. The elastic dipole is minus the formation energy's slope in the strain, with the atoms' chemical potentials fixed. The relaxation volume is that energy's slope in the pressure, where 1 Å³ is 6.24 meV/GPa. It's the crystal's change of volume at a fixed number of sites. An atom's listed neighbours are only its nearest, and may leave out bonds that are over about a tenth longer. A charged defect's values depend on where its electrons go, and have the Fermi level tied to the valence band's top unless they name the conduction band. Where a strain splits either edge, dipoles and slopes take its mean, while the series takes the highest valence state and the lowest conduction one. Under biaxial strain the crystal is a film on the named plane with a free face, and under uniaxial stress a bar along the named direction with free sides, both by linear elasticity. Slopes are for the printed orientation under each equivalent plane or direction. The series takes at each sign the one that lowers the energy most, as if the defect could turn. Each charge is oriented and turned by itself, so the difference of two charges' printed slopes needn't be a level's. The values hold only for the printed form and its copies under the host's symmetry. Any form on an unlike site or along an unlike bond (basal instead of along c, or the reverse) wasn't strained, though it can lie close in energy and have slopes of the other sign.", "notes": [], "host_crystal": {"space_group": "P6_3mc", "a_b_c_Å": {"HSE06": [3.073, 3.073, 10.056], "DD-r²SCAN": [3.069, 3.069, 10.048], "r²SCAN": [3.078, 3.078, 10.077]}, "volume_per_atom_Å3": {"HSE06": 10.28, "DD-r²SCAN": 10.25, "r²SCAN": 10.33}, "bulk_modulus_GPa": {"HSE06": 233, "DD-r²SCAN": 235, "r²SCAN": 227}, "elastic_constants_in_HSE06_GPa": {"C11": 528, "C12": 115, "C13": 58, "C33": 577, "C44": 171, "C66": 207}, "band_gap_eV": {"HSE06": 3.15, "DD-r²SCAN": 3.51, "r²SCAN": 2.61}, "gap_under_pressure_meV_per_GPa": {"HSE06": 2.4, "DD-r²SCAN": 3.0, "r²SCAN": 2.2, "G₀W₀": 4.4}, "dipole_to_add_per_unit_charge_for_the_conduction_band_in_HSE06_eV": [-2.6, -2.6, 6.7, 0.0, 0.0, 0.0]}, "states": [{"charge": 1, "net_spin_μB": 1, "structure_in_HSE06": {"point_group_within_0.04_Å": "m", "in_words": "One C has 3 C at 1.64 to 1.65 Å and 1 Si at 1.83 Å, and lies 0.27 Å from a site of Si, which in the perfect crystal has 4 neighbours at a mean 1.88 Å. One Si has 1 C at 1.83 Å and 3 Si at 2.21 to 2.26 Å, and lies 0.32 Å from a site of C, which in the perfect crystal has 4 neighbours at a mean 1.88 Å. The largest moments, in μB, are 0.23 on Si, 0.10 on Si and 0.10 on Si.", "nearest_atoms_Å": ["C -0.74 -0.43 0.33", "Si 0.74 0.43 -0.33", "C -0.58 -0.34 1.96", "C -1.97 0.46 -0.31", "C -0.59 -1.93 -0.31", "Si 0.98 0.57 -2.52", "Si 2.74 -0.38 0.34", "Si 1.04 2.57 0.34"]}, "elastic_dipole_eV": {"HSE06": [7.5, 1.8, 5.6, 0.0, -0.1, 5.0], "DD-r²SCAN": [8.0, 2.3, 6.3, 0.0, 0.1, 5.0], "r²SCAN": [8.2, 2.9, 6.3, 0.0, 0.1, 4.6]}, "relaxation_volume_Å3": {"HSE06": 3.4, "DD-r²SCAN": 3.8, "r²SCAN": 4.1}, "relaxation_volume_with_the_Fermi_level_at_the_conduction_band_Å3": {"HSE06": 3.8, "DD-r²SCAN": 4.2, "r²SCAN": 4.5}, "slopes_of_the_formation_energy": {"meV_per_%_of_biaxial_strain": {"(0 0 1)": {"HSE06": -81, "DD-r²SCAN": -91, "r²SCAN": -99}}, "meV_per_%_of_strain_under_uniaxial_stress": {"[1 0 0], [1 1 0]": {"HSE06": -67, "DD-r²SCAN": -71, "r²SCAN": -72}, "[0 1 0]": {"HSE06": 37, "DD-r²SCAN": 32, "r²SCAN": 24}}}}, {"charge": 0, "net_spin_μB": 0, "structure_in_HSE06": {"point_group_within_0.1_Å": "m", "in_words": "One Si has 1 C at 1.84 Å and 3 Si at 2.19 to 2.21 Å, and lies 0.30 Å from a site of C, which in the perfect crystal has 4 neighbours at a mean 1.88 Å. One C has 3 C at 1.64 to 1.65 Å and 1 Si at 1.84 Å, and lies 0.26 Å from a site of Si, which in the perfect crystal has 4 neighbours at a mean 1.88 Å.", "nearest_atoms_Å": ["Si 0.00 -0.87 -0.31", "C 0.00 0.87 0.31", "C -1.38 1.49 -0.32", "C 1.38 1.49 -0.32", "C 0.00 0.69 1.95", "Si -1.70 -2.11 0.30", "Si 1.70 -2.11 0.30", "Si 0.00 -1.13 -2.50"]}, "elastic_dipole_eV": {"HSE06": [5.8, 6.8, 6.6, 0.4, 0.0, 0.0], "DD-r²SCAN": [6.5, 7.3, 7.3, 0.3, 0.0, 0.0], "r²SCAN": [6.4, 7.2, 7.2, 0.3, 0.0, 0.0]}, "relaxation_volume_Å3": {"HSE06": 4.4, "DD-r²SCAN": 4.8, "r²SCAN": 4.9}, "slopes_of_the_formation_energy": {"meV_per_%_of_biaxial_strain": {"(0 0 1)": {"HSE06": -113, "DD-r²SCAN": -124, "r²SCAN": -123}}, "meV_per_%_of_strain_under_uniaxial_stress": {"[1 0 0]": {"HSE06": -39, "DD-r²SCAN": -45, "r²SCAN": -45}, "[1 1 0], [0 1 0]": {"HSE06": -48, "DD-r²SCAN": -52, "r²SCAN": -52}}}}], "levels": [{"transition": "(+1/0)", "above_the_valence_band_eV": {"HSE06": 0.46, "DD-r²SCAN": 0.6, "r²SCAN": 0.21}, "growth_of_its_distance_from_the_valence_band_meV_per_GPa": {"HSE06": 6, "DD-r²SCAN": 6, "r²SCAN": 5}, "growth_of_its_distance_from_the_conduction_band_meV_per_GPa": {"HSE06": -4, "DD-r²SCAN": -3, "r²SCAN": -3}}], "agreement_of_the_methods": "Each of the defect's volumes and slopes has 3 methods. Of the 10 that aren't close to zero, they agree on every sign, and their range is a median 14% of the largest size. They agree on the order of the charges' volumes.", "series_in_HSE06": {"hydrostatic_pressure": {"volume_change_%": [-1.5, 0.0, 1.5], "pressure_GPa": [3.6, 0.0, -3.38], "band_gap_eV": [3.154, 3.146, 3.137], "charge_+1": {"change_in_formation_energy_meV": [75, 0, -75], "the_same_at_the_conduction_band_meV": [83, 0, -84], "mean_distance_from_C_to_its_3_nearest_C_Å": [1.634, 1.644, 1.653], "mean_distance_from_Si_to_its_1_nearest_C_Å": [1.824, 1.832, 1.839]}, "charge_0": {"change_in_formation_energy_meV": [97, 0, -96], "mean_distance_from_Si_to_its_1_nearest_C_Å": [1.837, 1.845, 1.853], "mean_distance_from_C_to_its_3_nearest_C_Å": [1.634, 1.643, 1.652]}, "(+1/0)_above_the_valence_band_eV": [0.478, 0.456, 0.435]}, "biaxial_strain_on_(0 0 1)": {"strain_%": [-2.0, -1.0, 0.0, 1.0, 2.0], "stress_GPa": [-13.71, -6.58, 0.0, 6.06, 11.62], "volume_change_per_unit_strain": 1.8, "band_gap_eV": [2.986, 3.073, 3.146, 3.145, 3.042], "rise_of_the_valence_top_beyond_its_mean_slope_meV": [14, 3, 0, 62, 158], "charge_+1": {"change_in_formation_energy_meV": [157, 80, 0, -25, -25], "the_same_at_the_conduction_band_meV": [-3, 7, 0, -26, -129], "mean_distance_from_C_to_its_3_nearest_C_Å": [1.626, 1.635, 1.644, 1.653, 1.662], "mean_distance_from_Si_to_its_1_nearest_C_Å": [1.81, 1.821, 1.832, 1.842, 1.853]}, "charge_0": {"change_in_formation_energy_meV": [222, 112, 0, -114, -229], "mean_distance_from_Si_to_its_1_nearest_C_Å": [1.822, 1.833, 1.845, 1.856, 1.868], "mean_distance_from_C_to_its_3_nearest_C_Å": [1.625, 1.634, 1.643, 1.652, 1.661]}, "(+1/0)_above_the_valence_band_eV": [0.521, 0.488, 0.456, 0.367, 0.252]}, "uniaxial_stress_along_[1 0 0]_unless_another_is_named": {"strain_%": [-1.0, 0.0, 1.0], "stress_GPa": [-5.12, 0.0, 4.87], "volume_change_per_unit_strain": 0.71, "band_gap_eV": [3.04, 3.146, 3.068], "rise_of_the_valence_top_beyond_its_mean_slope_meV": [55, 0, 50], "charge_+1": {"direction": ["[0 1 0]", null, "[1 0 0]"], "change_in_formation_energy_meV": [10, 0, -26], "the_same_at_the_conduction_band_meV": [-96, 0, -104], "mean_distance_from_C_to_its_3_nearest_C_Å": [1.637, 1.644, 1.645], "mean_distance_from_Si_to_its_1_nearest_C_Å": [1.831, 1.832, 1.838]}, "charge_0": {"direction": ["[1 0 0]", null, "[1 1 0]"], "change_in_formation_energy_meV": [37, 0, -49], "mean_distance_from_Si_to_its_1_nearest_C_Å": [1.844, 1.845, 1.851], "mean_distance_from_C_to_its_3_nearest_C_Å": [1.637, 1.643, 1.645]}, "(+1/0)_above_the_valence_band_eV": [0.483, 0.456, 0.433]}}, "run_times": ["HSE06 relaxation and search for lower states of the perfect supercell, in the DFT code (400 atoms): 36 s on one H200.", "HSE06 relaxation and search for lower states, in the DFT code, 2 runs (400 atoms): 33 to 43 s each on one H100.", "HSE06 relaxations and searches for lower states under strain of the perfect supercell, in the DFT code, 4 runs (400 atoms): 63 to 113 s each on one H200.", "HSE06 relaxations and searches for lower states under strain, in the DFT code, 2 runs (400 atoms): 199 to 223 s each on one H100.", "HSE06 relaxations and searches for lower states under strain of the perfect supercell, in the DFT code (400 atoms): 61 s on one H100.", "DD-r²SCAN relaxation and search for lower states of the perfect supercell, in the DFT code (400 atoms): 45 s on one H100.", "DD-r²SCAN relaxation and search for lower states, in the DFT code, 2 runs (400 atoms): 45 to 56 s each on one H100.", "r²SCAN relaxation and search for lower states of the perfect supercell, in the DFT code (400 atoms): 122 s on 16 vCPUs (AMD EPYC).", "r²SCAN relaxation and search for lower states, in the DFT code, 2 runs (400 atoms): 169 to 515 s each on 16 vCPUs (AMD EPYC 9755)."]}